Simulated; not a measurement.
{"material": "P6₃/mmc V₂AlC(0001) on P-4m2 Ga₂AsP(100) [zincblende (110)]", "family": "metals on semiconductors and insulators", "design": {"substrate": "Ga2AsP", "film": "V2AlC", "fit": 1}, "method": "One abrupt interface between two stoichiometric slabs in vacuum, at 0 K, with the film strained to the substrate. Indices are on the axes of each space group's standard setting. Each crystal was relaxed beforehand in r²SCAN+rVV10 in VASP. The learned potential PET-MAD ranked its faces and endings, and with D3 chose the arrangement, and but for magnetic metals and some other magnets set the film's thinning and inner displacements and each slab's far face, which DFT holds as they are. r²SCAN+rVV10 in our DFT code (PAW, 480 eV, dipole correction) relaxed up to 6 Å on each side of the interface, and the same atoms of each slab alone, for up to three pairs of endings. The values are those of the pair with the highest work of separation less the cost of its two cuts, which is the potential's less what the bare slabs gain in DFT. Band edges are those of the unstrained bulk crystals in HSE06, plus any spin–orbit shift from r²SCAN in VASP, lined up by the atoms' potentials in each slab's middle, and followed to the interface along any field there.", "check_against_measurements": {"summary": "The barriers were compared with published measurements on 249 pairs, whatever face was measured and with a pair's two barriers related by its measured gap, and were 0.45 eV off for electrons and 0.53 for holes (root mean square), with the largest misses on wide gaps. Their differences between two substrates under one metal beat predicting none, though for electrons only narrowly without the gaps of over 5 eV, but those between two metals on one substrate didn't: they were 0.44 eV off against 0.38, though 70% of those measured at 0.2 eV or more had the right sign. The works were compared with those of 62 pairs, mostly from liquid drops on ceramics or glass and then raised by 28% (the median by which the solid metals' calculated surface energies exceed their liquids' measured surface tensions), and were 0.76 J/m² too high on average, most of all on nitrides, SiC and diamond, and their differences were worse than predicting none (1.04 against 0.54 J/m²). The dipole is unchecked. Where two metals' barriers were calculated to differ by 0.65 eV or more, the measured difference was typically a third of that, so a ranking of metals is the calculation's, and may not hold in real contacts. The 25 electron barriers that were calculated at 0.6 eV or less, with 1.5 eV or more for holes, were 0.5 eV too low on average. About a fifth of the library was added after this comparison: most of its magnets, ordered alloys and semimetals, every crystal of over 24 atoms, and those with Pr, Nd or a noble gas. Eleven electron barriers with those metals, seven of them Cr's, were then 0.77 eV off, or 0.43 without Cr on BN, which was 2.2 eV too low. Three more were stopped unfinished.", "properties": {"electron barrier": {"bar": "missed, with an error in a change of substrate of 0.63 eV, against a bar of 0.40 and 1.31 for predicting no change", "least_change_taken_as_resolved": "0.65 eV"}, "hole barrier": {"bar": "missed, with an error in a change of substrate of 0.80 eV, against a bar of 0.40 and 1.71 for predicting no change", "least_change_taken_as_resolved": "0.8 eV"}}, "failed": {"a barrier's change between two metals on one substrate": "an error of 0.44 eV, against a bar of 0.40 and 0.38 for predicting no change", "work of separation": "an error in a change of 1.04 J/m², against a bar of 0.45 and 0.54 for predicting no change"}}, "known_limit": "Against measurements of liquid metals on crystals with a gap, this method's works of separation did worse than predicting no change. They are those of ideal, clean faces, and can be many times the measured ones, above all on diamond, SiC and nitrides.", "warnings": ["Under this face, Ga₂AsP's ordered cell has planes with unlike shares of As and P, where a random alloy's are alike. So its bare levels and the values belong to this ordering and ending, and needn't be the alloy's.", "Ga₂AsP is a small ordered cell, which stands for a crystal whose mixed atoms are usually disordered. Its gap and band edges may differ from a random one's by a few tenths of an eV.", "Nothing tests how far the two crystals would react in time, or whether this interface could be grown. Other faces, endings or oxygen contents can give very different values."], "caution": "Some of these results are doubtful; see the notes after them.", "substrate": {"formula": "Ga2AsP", "space_group": "P-4m2", "lattice_lengths_A": [3.912, 3.912, 5.561], "face": "(100)", "cells_in_the_ending": 1, "outer_planes_before_relaxing": "GaP, GaAs at 2.0 Å", "on_the_relaxed_bare_face": "each element's outermost atom lies at a depth of 0.0 Å for P, 0.5 Å for Ga and 2.1 Å for As", "hse06_gap_eV": 1.76, "r2scan_rvv10_gap_without_spin_orbit_coupling_eV": 1.45, "spin_orbit_coupling_included": true, "bare_ionisation_energy_eV": 5.4, "bare_electron_affinity_eV": 3.64}, "film": {"formula": "V2AlC", "space_group": "P6_3/mmc", "lattice_lengths_A": [2.88, 2.88, 13.097], "face": "(0001)", "cells_in_the_ending": 1, "outer_planes_before_relaxing": "V, C at 1.1 Å, V at 2.3 Å", "on_the_relaxed_bare_face": "each element's outermost atom lies at a depth of 0.0 Å for V, 1.0 Å for C and 4.3 Å for Al", "note": "The lattice lengths are the unstrained crystal's, and the bare levels the strained film's.", "bare_work_function_eV": 4.85}, "fit": "12 cells of V₂AlC(0001) on 4 of Ga₂AsP(100), with [11-20] along [001], in 87.0 Å² and 192 atoms; the film is strained by +4.6% and −3.4% in the plane and −0.3% along its normal", "values": {"electron_barrier_eV": 0.84, "hole_barrier_eV": 0.92, "work_of_separation_J_per_m2": 3.2, "shortest_distance_across_A": 2.29, "interface_dipole_eV": 0.38}, "standard_errors": {}, "definitions": {"electron_barrier_eV": "The substrate's conduction edge less the Fermi level.", "hole_barrier_eV": "The Fermi level less the substrate's valence edge.", "work_of_separation_J_per_m2": "The energy to part the interface into two relaxed slabs, with the film still strained.", "shortest_distance_across_A": "The shortest distance between an atom of the substrate and one of the film.", "interface_dipole_eV": "How far joining raises the film's levels against the substrate's, from where a common vacuum level puts them."}, "search": ["the learned potential PET-MAD, with D3's dispersion, relaxed 32 placings of 4 pairs of endings, and has a work of separation of 3.40 J/m² for this one", "Ga₂AsP ends, before relaxing and in one cell of its face, in GaP, GaAs at 2.0 Å", "V₂AlC ends, before relaxing and in one cell of its face, in V, C at 1.1 Å, V at 2.3 Å", "Ga₂AsP's indices are on its ordered cell's axes, and its (100) is the (110) face of its parent zincblende"], "other_endings": ["in the same DFT with Ga₂AsP ending in GaAs, GaP at 2.0 Å, which ranks 0.18 J/m² behind: electron barrier 0.69 eV, hole barrier 1.07 eV, dipole +0.54 eV and work of separation 3.02 J/m², with a bare ionisation energy of 5.38 eV for Ga₂AsP and V–As nearest across (its joined cell's furthest atom, of As, moved 1.22 Å; less sure, for a rearranged joined cell)"], "bonding": "shortest distance across 2.29 Å (V–P, the film's atom first); contacts within 1.17 times their covalent radii and 0.7 Å of both atoms' shortest: V–P 13.8 per nm² at 2.29–2.84 Å, V–Ga 12.6 per nm² at 2.43–2.95 Å", "structure": {"cell_A": [[0.0, 5.561, 0.0], [-15.649, 0.0, 0.0], [0.0, 0.0, 48.0]], "symbols": "Ga As Ga P Ga As Ga P Ga As Ga P Ga As Ga P Ga As Ga P Ga As Ga P Ga As Ga P Ga As Ga P Ga As Ga P Ga As Ga P Ga As Ga P Ga As Ga P Ga As Ga P Ga As Ga P Ga As Ga P Ga As Ga P Ga As Ga P Ga As Ga P Ga As Ga P Ga As Ga P Ga As Ga P Ga As Ga P Ga As Ga P Ga As Ga P Al V C V Al V C V Al V C V Al V C V Al V C V Al V C V Al V C V Al V C V Al V C V Al V C V Al V C V Al V C V Al V C V Al V C V Al V C V Al V C V Al V C V Al V C V Al V C V Al V C V Al V C V Al V C V Al V C V Al V C V", "substrate_atoms": 96, "positions_from_the_learned_potential_A": [[-9.78, 4.55, 7.29], [-11.74, 0.17, 6.56], [-11.73, 1.43, 8.68], [-9.78, 2.78, 8.82], [-9.78, 4.15, 10.78], [-11.73, 0.04, 10.72], [-11.74, 1.44, 12.7], [-9.78, 2.78, 12.7], [-9.78, 4.12, 14.66], [-11.74, 0.0, 14.66], [-11.74, 1.44, 16.61], [-9.78, 2.78, 16.61], [-9.78, 4.12, 18.57], [-11.74, 0.0, 18.57], [-11.74, 1.44, 20.53], [-9.78, 2.78, 20.53], [-9.78, 4.12, 22.48], [-11.74, 0.0, 22.48], [-11.79, 1.44, 24.41], [-9.81, 2.74, 24.41], [-9.72, 4.16, 26.26], [-11.77, 5.44, 26.26], [-11.6, 0.66, 28.47], [-9.46, 3.83, 28.62], [-5.87, 4.55, 7.29], [-7.82, 0.17, 6.56], [-7.82, 1.43, 8.68], [-5.86, 2.78, 8.82], [-5.86, 4.15, 10.78], [-7.82, 0.04, 10.72], [-7.82, 1.44, 12.7], [-5.87, 2.78, 12.7], [-5.87, 4.12, 14.66], [-7.82, 0.0, 14.66], [-7.82, 1.44, 16.61], [-5.87, 2.78, 16.61], [-5.87, 4.12, 18.57], [-7.82, 0.0, 18.57], [-7.82, 1.44, 20.53], [-5.87, 2.78, 20.53], [-5.87, 4.12, 22.48], [-7.82, 0.0, 22.48], [-7.81, 1.53, 24.35], [-5.86, 2.84, 24.5], [-5.88, 4.28, 26.42], [-7.86, 0.11, 26.25], [-8.55, 0.61, 28.5], [-5.81, 3.89, 28.73], [-1.96, 4.55, 7.29], [-3.91, 0.17, 6.56], [-3.91, 1.43, 8.68], [-1.95, 2.78, 8.82], [-1.95, 4.15, 10.78], [-3.91, 0.04, 10.72], [-3.91, 1.44, 12.7], [-1.96, 2.78, 12.7], [-1.96, 4.12, 14.66], [-3.91, 0.0, 14.66], [-3.91, 1.44, 16.61], [-1.96, 2.78, 16.61], [-1.96, 4.12, 18.57], [-3.91, 0.0, 18.57], [-3.91, 1.44, 20.53], [-1.96, 2.78, 20.53], [-1.96, 4.12, 22.48], [-3.91, 0.0, 22.48], [-3.91, 1.49, 24.38], [-1.93, 2.75, 24.43], [-1.98, 4.05, 26.38], [-3.87, 0.03, 26.29], [-3.87, 0.98, 28.46], [-1.95, 2.85, 28.48], [-13.69, 4.55, 7.29], [-15.65, 0.17, 6.56], [-15.64, 1.43, 8.68], [-13.69, 2.78, 8.82], [-13.69, 4.15, 10.78], [-15.65, 0.04, 10.72], [0.0, 1.44, 12.7], [-13.69, 2.78, 12.7], [-13.69, 4.12, 14.66], [0.0, 0.0, 14.66], [0.0, 1.44, 16.61], [-13.69, 2.78, 16.61], [-13.69, 4.12, 18.57], [0.0, 0.0, 18.57], [0.0, 1.44, 20.53], [-13.69, 2.78, 20.53], [-13.69, 4.12, 22.48], [0.0, 0.0, 22.48], [-15.65, 1.37, 24.46], [-13.74, 2.75, 24.47], [-13.67, 3.94, 26.52], [-15.63, 5.44, 26.43], [-0.33, 1.09, 28.45], [-13.61, 2.83, 28.66], [-3.21, 2.67, 41.44], [-2.32, 1.28, 39.24], [-1.45, 2.67, 38.13], [-3.18, 2.67, 37.0], [-2.28, 1.28, 34.86], [-3.19, 2.68, 32.7], [-1.46, 2.69, 31.61], [-2.31, 1.3, 30.48], [-5.82, 4.06, 41.44], [-4.93, 2.67, 39.24], [-4.06, 4.06, 38.13], [-5.79, 4.06, 37.0], [-4.89, 2.67, 34.86], [-5.78, 4.06, 32.7], [-4.05, 4.04, 31.53], [-4.97, 2.63, 30.47], [-3.21, 5.45, 41.44], [-2.32, 4.06, 39.24], [-1.45, 5.46, 38.13], [-3.18, 5.45, 37.0], [-2.28, 4.06, 34.86], [-3.19, 5.44, 32.7], [-1.44, 5.47, 31.61], [-2.27, 4.07, 30.47], [-5.82, 1.28, 41.44], [-4.93, 5.45, 39.24], [-4.06, 1.28, 38.13], [-5.79, 1.28, 37.0], [-4.89, 5.45, 34.86], [-5.77, 1.27, 32.72], [-4.05, 1.27, 31.61], [-4.96, 5.43, 30.47], [-8.42, 2.67, 41.44], [-7.54, 1.28, 39.24], [-6.66, 2.67, 38.13], [-8.4, 2.67, 37.0], [-7.49, 1.28, 34.86], [-8.38, 2.68, 32.71], [-6.66, 2.69, 31.6], [-7.54, 1.29, 30.59], [-11.03, 4.06, 41.44], [-10.15, 2.67, 39.24], [-9.27, 4.06, 38.13], [-11.01, 4.06, 37.0], [-10.1, 2.67, 34.86], [-11.02, 4.06, 32.69], [-9.29, 4.04, 31.61], [-10.1, 2.64, 30.45], [-8.42, 5.45, 41.44], [-7.54, 4.06, 39.24], [-6.66, 5.46, 38.13], [-8.4, 5.45, 37.0], [-7.49, 4.06, 34.86], [-8.4, 5.42, 32.71], [-6.68, 5.43, 31.58], [-7.58, 4.06, 30.35], [-11.03, 1.28, 41.44], [-10.15, 5.45, 39.24], [-9.27, 1.28, 38.13], [-11.01, 1.28, 37.0], [-10.1, 5.45, 34.86], [-11.01, 1.3, 32.7], [-9.26, 1.26, 31.62], [-10.14, 5.42, 30.46], [-13.64, 2.67, 41.44], [-12.76, 1.28, 39.24], [-11.88, 2.67, 38.13], [-13.61, 2.67, 37.0], [-12.71, 1.28, 34.86], [-13.61, 2.68, 32.71], [-11.89, 2.7, 31.54], [-12.8, 1.32, 30.49], [-0.6, 4.06, 41.44], [-15.36, 2.67, 39.24], [-14.49, 4.06, 38.13], [-0.57, 4.06, 37.0], [-15.32, 2.67, 34.86], [-0.56, 4.06, 32.71], [-14.48, 4.06, 31.61], [-15.37, 2.7, 30.39], [-13.64, 5.45, 41.44], [-12.76, 4.06, 39.24], [-11.88, 5.46, 38.13], [-13.61, 5.45, 37.0], [-12.71, 4.06, 34.86], [-13.61, 5.47, 32.72], [-11.89, 5.48, 31.61], [-12.82, 4.11, 30.48], [-0.6, 1.28, 41.44], [-15.36, 5.45, 39.24], [-14.49, 1.28, 38.13], [-0.57, 1.28, 37.0], [-15.32, 5.45, 34.86], [-0.58, 1.31, 32.72], [-14.53, 1.3, 31.59], [-15.39, 5.45, 30.57]], "relaxed_positions_A": [[-9.78, 4.55, 7.29], [-11.74, 0.17, 6.56], [-11.73, 1.43, 8.68], [-9.78, 2.78, 8.82], [-9.78, 4.15, 10.78], [-11.73, 0.04, 10.72], [-11.74, 1.44, 12.7], [-9.78, 2.78, 12.7], [-9.78, 4.12, 14.66], [-11.74, 0.0, 14.66], [-11.74, 1.44, 16.61], [-9.78, 2.78, 16.61], [-9.78, 4.12, 18.57], [-11.74, 0.0, 18.57], [-11.74, 1.44, 20.53], [-9.78, 2.78, 20.53], [-9.78, 4.12, 22.48], [-11.74, 0.0, 22.48], [-11.78, 1.43, 24.42], [-9.81, 2.74, 24.4], [-9.72, 4.14, 26.27], [-11.75, 5.45, 26.28], [-11.57, 0.67, 28.5], [-9.43, 3.8, 28.64], [-5.87, 4.55, 7.29], [-7.82, 0.17, 6.56], [-7.82, 1.43, 8.68], [-5.86, 2.78, 8.82], [-5.86, 4.15, 10.78], [-7.82, 0.04, 10.72], [-7.82, 1.44, 12.7], [-5.87, 2.78, 12.7], [-5.87, 4.12, 14.66], [-7.82, 0.0, 14.66], [-7.82, 1.44, 16.61], [-5.87, 2.78, 16.61], [-5.87, 4.12, 18.57], [-7.82, 0.0, 18.57], [-7.82, 1.44, 20.53], [-5.87, 2.78, 20.53], [-5.87, 4.12, 22.48], [-7.82, 0.0, 22.48], [-7.8, 1.53, 24.36], [-5.85, 2.84, 24.48], [-5.87, 4.28, 26.41], [-7.86, 0.11, 26.27], [-8.54, 0.59, 28.53], [-5.79, 3.89, 28.74], [-1.96, 4.55, 7.29], [-3.91, 0.17, 6.56], [-3.91, 1.43, 8.68], [-1.95, 2.78, 8.82], [-1.95, 4.15, 10.78], [-3.91, 0.04, 10.72], [-3.91, 1.44, 12.7], [-1.96, 2.78, 12.7], [-1.96, 4.12, 14.66], [-3.91, 0.0, 14.66], [-3.91, 1.44, 16.61], [-1.96, 2.78, 16.61], [-1.96, 4.12, 18.57], [-3.91, 0.0, 18.57], [-3.91, 1.44, 20.53], [-1.96, 2.78, 20.53], [-1.96, 4.12, 22.48], [-3.91, 0.0, 22.48], [-3.9, 1.49, 24.4], [-1.93, 2.76, 24.42], [-1.96, 4.06, 26.39], [-3.85, 0.05, 26.32], [-4.0, 1.05, 28.5], [-1.84, 2.91, 28.52], [-13.69, 4.55, 7.29], [-15.65, 0.17, 6.56], [-15.64, 1.43, 8.68], [-13.69, 2.78, 8.82], [-13.69, 4.15, 10.78], [-15.65, 0.04, 10.72], [0.0, 1.44, 12.7], [-13.69, 2.78, 12.7], [-13.69, 4.12, 14.66], [0.0, 0.0, 14.66], [0.0, 1.44, 16.61], [-13.69, 2.78, 16.61], [-13.69, 4.12, 18.57], [0.0, 0.0, 18.57], [0.0, 1.44, 20.53], [-13.69, 2.78, 20.53], [-13.69, 4.12, 22.48], [0.0, 0.0, 22.48], [-15.64, 1.38, 24.47], [-13.72, 2.76, 24.46], [-13.67, 3.95, 26.54], [-15.62, 5.46, 26.43], [-0.42, 1.03, 28.48], [-13.58, 2.84, 28.68], [-3.18, 2.67, 41.47], [-2.3, 1.28, 39.26], [-1.42, 2.67, 38.15], [-3.16, 2.67, 37.02], [-2.25, 1.28, 34.88], [-3.19, 2.68, 32.73], [-1.46, 2.69, 31.61], [-2.34, 1.33, 30.48], [-5.79, 4.06, 41.47], [-4.91, 2.67, 39.26], [-4.03, 4.06, 38.15], [-5.77, 4.06, 37.02], [-4.86, 2.67, 34.88], [-5.78, 4.06, 32.73], [-4.05, 4.05, 31.55], [-4.98, 2.63, 30.5], [-3.18, 5.45, 41.47], [-2.3, 4.06, 39.26], [-1.42, 5.46, 38.15], [-3.16, 5.45, 37.02], [-2.25, 4.06, 34.88], [-3.18, 5.44, 32.72], [-1.45, 5.47, 31.6], [-2.29, 4.07, 30.51], [-5.79, 1.28, 41.47], [-4.91, 5.45, 39.26], [-4.03, 1.28, 38.15], [-5.77, 1.28, 37.02], [-4.86, 5.45, 34.88], [-5.77, 1.27, 32.75], [-4.05, 1.27, 31.63], [-4.99, 5.43, 30.5], [-8.4, 2.67, 41.47], [-7.52, 1.28, 39.26], [-6.64, 2.67, 38.15], [-8.37, 2.67, 37.02], [-7.47, 1.28, 34.88], [-8.39, 2.67, 32.74], [-6.66, 2.69, 31.63], [-7.55, 1.28, 30.64], [-11.01, 4.06, 41.47], [-10.12, 2.67, 39.26], [-9.25, 4.06, 38.15], [-10.98, 4.06, 37.02], [-10.08, 2.67, 34.88], [-11.03, 4.06, 32.72], [-9.29, 4.04, 31.64], [-10.12, 2.66, 30.5], [-8.4, 5.45, 41.47], [-7.52, 4.06, 39.26], [-6.64, 5.46, 38.15], [-8.37, 5.45, 37.02], [-7.47, 4.06, 34.88], [-8.4, 5.42, 32.74], [-6.68, 5.43, 31.61], [-7.57, 4.05, 30.37], [-11.01, 1.28, 41.47], [-10.12, 5.45, 39.26], [-9.25, 1.28, 38.15], [-10.98, 1.28, 37.02], [-10.08, 5.45, 34.88], [-11.01, 1.29, 32.72], [-9.27, 1.26, 31.63], [-10.16, 5.41, 30.48], [-13.62, 2.67, 41.47], [-12.73, 1.28, 39.26], [-11.86, 2.67, 38.15], [-13.59, 2.67, 37.02], [-12.69, 1.28, 34.88], [-13.61, 2.67, 32.73], [-11.89, 2.69, 31.55], [-12.81, 1.3, 30.5], [-0.58, 4.06, 41.47], [-15.34, 2.67, 39.26], [-14.46, 4.06, 38.15], [-0.55, 4.06, 37.02], [-15.29, 2.67, 34.88], [-0.56, 4.06, 32.73], [-14.48, 4.05, 31.62], [-15.36, 2.7, 30.39], [-13.62, 5.45, 41.47], [-12.73, 4.06, 39.26], [-11.86, 5.46, 38.15], [-13.59, 5.45, 37.02], [-12.69, 4.06, 34.88], [-13.61, 5.47, 32.74], [-11.88, 5.48, 31.62], [-12.81, 4.12, 30.5], [-0.58, 1.28, 41.47], [-15.34, 5.45, 39.26], [-14.46, 1.28, 38.15], [-0.55, 1.28, 37.02], [-15.29, 5.45, 34.88], [-0.57, 1.31, 32.72], [-14.51, 1.29, 31.59], [-15.39, 5.44, 30.59]], "largest_force_eV_per_A": 0.031}, "notes_on_the_results": {"warnings": ["The crystals have begun to react or mix, and the values include that. These atoms have lost at least half of their shortest bonds to their own crystal, and are bonded to the other: 1 P of Ga₂AsP (from Ga to V)."]}, "run_times": ["structure search with the learned potential PET-MAD and D3 (192 atoms): 311 s on 16 vCPUs (AMD EPYC).", "r²SCAN+rVV10 potentials and edges of a bulk crystal in our DFT code (4 atoms): 7 s on 16 vCPUs (Intel Xeon).", "HSE06 band edges of a bulk crystal in our DFT code (4 atoms): 6 s on 16 vCPUs (AMD EPYC).", "r²SCAN+rVV10 relaxation of a slab in our DFT code, 5 runs (96 to 192 atoms): 66 to 1,404 s each on 16 vCPUs (AMD EPYC, Intel Xeon).", "r²SCAN+rVV10 single point of a slab in our DFT code, 5 runs (96 to 192 atoms): 129 to 702 s each on 16 vCPUs (Intel Xeon)."]}